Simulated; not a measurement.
{"formula": "Cu15Nb2V3Se20", "space_group": "P-42m", "property": "Bader charges", "method": {"name": "r²SCAN, with Bader's analysis of the density", "program": "our DFT code", "known_error": "In our tests on over 100 crystals, our DFT code's and VASP's mean charges of an element differed by 0.01 e in the median, and by about 0.3 e at most, in perchlorates, where our DFT code's match a calculation with all the electrons."}, "notes": ["Sites are numbered by element in the order of the structure's list, and are given only where an element's atoms differ by 0.05 e or more.", "A Bader charge is not an oxidation state: in a salt it's usually smaller, and in an alloy it also counts how the atoms share the space.", "Our own script averages the atoms' charges, and gives any maximum of the density on a bond between two like atoms of a non-metal or metalloid to those atoms.", "The remaining notes are on the crystal's structure and ground state.", "r²SCAN puts Cu's and Ag's filled d levels too high, so such a compound's gap is typically 0.6 to 1.1 eV too narrow, and can close."], "values": {"mean_charges_e": {"Cu": 0.38, "Nb": 1.54, "V": 1.36, "Se": -0.64}, "charges_of_unlike_sites_e": {"Cu1": 0.36, "Cu2": 0.4, "Cu3": 0.37, "Cu4": 0.39, "Cu5": 0.35, "Cu6": 0.4}, "mean_basin_volumes_Å3": {"Cu": 14.7, "Nb": 13.9, "V": 10.2, "Se": 30.3}}, "structure": {"cell": {"a": 5.615, "c": 28.05}, "sites": [["Cu", "1a", 0, 0, 0], ["Cu", "2f", 0.5, 0, 0.5], ["Cu", "2g", 0, 0, 0.2023], ["Cu", "2g", 0, 0, 0.4008], ["Cu", "4m", 0, 0.5, 0.1012], ["Cu", "4m", 0, 0.5, 0.3016], ["Nb", "2g", 0, 0, 0.1013], ["V", "1c", 0, 0, 0.5], ["V", "2g", 0, 0, 0.3016], ["Se", "4n", 0.2416, 0.2416, 0.2535], ["Se", "4n", 0.2419, 0.2419, 0.4519], ["Se", "4n", 0.2419, 0.2419, 0.6503], ["Se", "4n", 0.2508, 0.2508, 0.0505], ["Se", "4n", 0.2513, 0.2513, 0.8482]], "relaxed_in": "r²SCAN", "starting_structure": "a guess, made by putting other elements into another crystal's structure, and relaxing or resizing it with learned potentials"}, "ground_state": {"method": "r²SCAN", "program": "our DFT code", "energy_above_hull_meV_per_atom": 0, "magnetic_order": "none"}, "run_times": {"this_property": ["Our DFT code, r²SCAN single point with Bader charges (40 atoms, 50 k-points): 3.8 min on 16 vCPUs (Intel Xeon)."]}}